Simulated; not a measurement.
{"formula": "La2NiGa8", "space_group": "P4/mmm", "property": "orbital make-up of the electronic states", "method": {"name": "r²SCAN, with Löwdin's projections of the states", "program": "our DFT code", "known_error": "In our tests on 61 crystals, our DFT code and VASP agreed within 0.05 eV on a centre and 1 point on a share nine times in ten, but another choice of orbitals often changes a share by 10 to 60% of itself, and typically moves a centre by 0.1 eV, or by 0.3 for an early metal's d and 0.7 for a metal's p."}, "notes": ["Our DFT code projects the states on free atoms' orbitals, made orthogonal by Löwdin's method, and our own script averages over energy, so counts and shares are approximate.", "A shell's centre is the mean energy of the middle 80% of its filled states, over all its element's atoms, and its marks are the means around their 10% and 90% points. Its count includes its share of the bonds, so a formally empty shell has one too.", "Energies are from the Fermi level, and states are counted down to −12 eV, or −17 for La 5d, Ga 4s and Ga 4p. A shell may have gaps between its marks, so its centre is a mean and needn't be a level. Weight in a distant band can pull a mark far out, and the centre too.", "Densities of states are of both spins, and are converged to about 5%, except beside narrow peaks and in dips. Those at the Fermi level are averaged over about 0.1 eV, so beside a steep edge they take in its tail.", "The rest of the states lies in shells that aren't named, such as most elements' outer s, or in no orbital, as between the atoms. Most metals' empty p shells aren't projected on, so their neighbours' counts and shares take in part of that weight.", "The d shell of La is wide enough to take in part of the neighbours' states, so its weight in the filled states and at the Fermi level can be too high.", "The f shell of La is empty in the free atom, so its count is mixed in from other states, and its weight in the filled states and at the Fermi level depends much on the projection."], "structure": {"cell": {"a": 4.365, "c": 11.478}, "sites": [["La", "2g", 0, 0, 0.3026], ["Ni", "1a", 0, 0, 0], ["Ga", "2e", 0, 0.5, 0.5], ["Ga", "2h", 0.5, 0.5, 0.2872], ["Ga", "4i", 0, 0.5, 0.1114]], "relaxed_in": "r²SCAN", "starting_structure": "a guess, made by putting other elements into a known structure and scaling its cell"}, "values": {"filled_shells": {"La 5d": {"electrons_per_atom": 2.6, "centre_eV": -2.69, "lower_mark_eV": -6.6, "upper_mark_eV": -0.5}, "La 4f": {"electrons_per_atom": 0.2, "centre_eV": -1.5, "lower_mark_eV": -4.6, "upper_mark_eV": -0.2}, "Ni 3d": {"electrons_per_atom": 8.8, "centre_eV": -2.32, "lower_mark_eV": -3.4, "upper_mark_eV": -1.4}, "Ga 4s": {"electrons_per_atom": 1.2, "centre_eV": -5.99, "lower_mark_eV": -8.9, "upper_mark_eV": -2.8}, "Ga 4p": {"electrons_per_atom": 1.9, "centre_eV": -3.2, "lower_mark_eV": -9.5, "upper_mark_eV": -0.7}}, "states_at_the_fermi_level_per_eV_per_atom": 0.4, "mean_states_per_eV_per_atom_in_ranges_from_the_fermi_level": {"−1.5 to 0 eV": 0.51, "−0.3 to 0 eV": 0.37, "0 to 0.3 eV": 0.42, "0 to 1.5 eV": 0.41}, "shares_at_the_fermi_level_percent": {"Ga 4p": 48, "La 5d": 22, "Ga 4s": 11, "Ni 3d": 10, "La 4f": 5, "the rest": 3}, "states_at_the_fermi_level_per_eV_per_atom_of_its_element": {"La 5d": 0.49, "La 4f": 0.12, "Ni 3d": 0.46, "Ga 4s": 0.06, "Ga 4p": 0.27}}, "ground_state": {"method": "r²SCAN", "program": "our DFT code", "energy_above_hull_meV_per_atom": 164, "magnetic_order": "none"}, "notes_on_the_results": {"notes": ["Within 1.5 eV of the Fermi level the density of states, per eV and atom and averaged over about 0.1 eV, is highest (0.94) at −1.40 eV. It stays above half of that from −2.98 to −0.98 eV, which reaches beyond those 1.5 eV. Within 1.5 eV of the Fermi level it is lowest (0.29) at +1.40 eV."]}, "run_times": {"this_property": ["Our DFT code, r²SCAN single point with density of states (11 atoms, 192 k-points, 1,350-point k-mesh for the density of states): 17 s on 16 vCPUs (AMD EPYC)."]}}